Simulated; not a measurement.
{"material": "P6₃/mmc Lu(10-11) on F-43m YNiSb(110)", "family": "metals on semiconductors and insulators", "design": {"substrate": "YNiSb", "film": "Lu", "fit": 1}, "method": "One abrupt interface between two stoichiometric slabs in vacuum, at 0 K, with the film strained to the substrate. Indices are on the axes of each space group's standard setting. Each crystal was relaxed beforehand in r²SCAN+rVV10 in VASP. The learned potential PET-MAD ranked its faces and endings, and with D3 chose the arrangement, and but for magnetic metals and some other magnets set the film's thinning and inner displacements and each slab's far face, which DFT holds as they are. r²SCAN+rVV10 in our DFT code (PAW, 480 eV, dipole correction) relaxed up to 6 Å on each side of the interface, and the same atoms of each slab alone, for up to three pairs of endings. The values are those of the pair with the highest work of separation less the cost of its two cuts, which is the potential's. Band edges are those of the unstrained bulk crystals in HSE06, plus any spin–orbit shift from r²SCAN in VASP, lined up by the atoms' potentials in each slab's middle, and followed to the interface along any field there.", "check_against_measurements": {"summary": "The barriers were compared with published measurements on 249 pairs, whatever face was measured and with a pair's two barriers related by its measured gap, and were 0.45 eV off for electrons and 0.53 for holes (root mean square), with the largest misses on wide gaps. Their differences between two substrates under one metal beat predicting none, though for electrons only narrowly without the gaps of over 5 eV, but those between two metals on one substrate didn't: they were 0.44 eV off against 0.38, though 70% of those measured at 0.2 eV or more had the right sign. The works were compared with those of 62 pairs, mostly from liquid drops on ceramics or glass and then raised by 28% (the median by which the solid metals' calculated surface energies exceed their liquids' measured surface tensions), and were 0.76 J/m² too high on average, most of all on nitrides, SiC and diamond, and their differences were worse than predicting none (1.04 against 0.54 J/m²). The dipole is unchecked. Where two metals' barriers were calculated to differ by 0.65 eV or more, the measured difference was typically a third of that, so a ranking of metals is the calculation's, and may not hold in real contacts. The 25 electron barriers that were calculated at 0.6 eV or less, with 1.5 eV or more for holes, were 0.5 eV too low on average. About a fifth of the library was added after this comparison: most of its magnets, ordered alloys and semimetals, every crystal of over 24 atoms, and those with Pr, Nd or a noble gas. Eleven electron barriers with those metals, seven of them Cr's, were then 0.77 eV off, or 0.43 without Cr on BN, which was 2.2 eV too low. Three more were stopped unfinished.", "properties": {"electron barrier": {"bar": "missed, with an error in a change of substrate of 0.63 eV, against a bar of 0.40 and 1.31 for predicting no change", "least_change_taken_as_resolved": "0.65 eV"}, "hole barrier": {"bar": "missed, with an error in a change of substrate of 0.80 eV, against a bar of 0.40 and 1.71 for predicting no change", "least_change_taken_as_resolved": "0.8 eV"}}, "failed": {"a barrier's change between two metals on one substrate": "an error of 0.44 eV, against a bar of 0.40 and 0.38 for predicting no change", "work of separation": "an error in a change of 1.04 J/m², against a bar of 0.45 and 0.54 for predicting no change"}}, "warnings": ["The 4f electrons of Lu are held in the core, as for a trivalent atom, by pslibrary's PAW files with an added f projector that was set by agreement with VASP.", "Nothing tests whether the two crystals would react, or whether this interface could be grown. Other faces, endings or oxygen contents can give very different values."], "caution": "Some of these results are doubtful; see the notes after them.", "substrate": {"formula": "YNiSb", "space_group": "F-43m", "lattice_lengths_A": [6.312, 6.312, 6.312], "face": "(110)", "cells_in_the_ending": 1, "outer_planes_before_relaxing": "YNiSb, YNiSb at 2.2 Å", "hse06_gap_eV": 0.4, "r2scan_rvv10_gap_without_spin_orbit_coupling_eV": 0.4, "spin_orbit_coupling_included": true, "bare_ionisation_energy_eV": 3.81, "bare_electron_affinity_eV": 3.41}, "film": {"formula": "Lu", "space_group": "P6_3/mmc", "lattice_lengths_A": [3.5, 3.5, 5.46], "face": "(10-11)", "cells_in_the_ending": 1, "outer_planes_before_relaxing": "Lu, Lu at 0.4 Å, Lu at 2.7 Å", "note": "The lattice lengths are the unstrained crystal's, and the bare levels the strained film's.", "bare_work_function_eV": 3.36}, "fit": "5 cells of Lu(10-11) on 4 of YNiSb(110), with [4-51-3] along [1-1-1], in 112.7 Å² and 170 atoms; the film is strained by +2.0% and +1.1% in the plane and −1.1% along its normal", "values": {"electron_barrier_eV": 0.17, "hole_barrier_eV": 0.23, "work_of_separation_J_per_m2": 2.36, "shortest_distance_across_A": 2.46, "interface_dipole_eV": -0.22}, "standard_errors": {}, "definitions": {"electron_barrier_eV": "The substrate's conduction edge less the Fermi level.", "hole_barrier_eV": "The Fermi level less the substrate's valence edge.", "work_of_separation_J_per_m2": "The energy to part the interface into two relaxed slabs, with the film still strained.", "shortest_distance_across_A": "The shortest distance between an atom of the substrate and one of the film.", "interface_dipole_eV": "How far joining raises the film's levels against the substrate's, from where a common vacuum level puts them."}, "search": ["the learned potential PET-MAD, with D3's dispersion, relaxed 32 placings, and has a work of separation of 2.44 J/m² for this one", "YNiSb ends, before relaxing and in one cell of its face, in YNiSb, YNiSb at 2.2 Å", "Lu ends, before relaxing and in one cell of its face, in Lu, Lu at 0.4 Å, Lu at 2.7 Å"], "other_endings": [], "bonding": "shortest distance across 2.46 Å (Lu–Ni, the film's atom first); contacts within 1.17 times their covalent radii and 0.7 Å of both atoms' shortest: Lu–Ni 7.1 per nm² at 2.46–2.84 Å, Lu–Sb 10.6 per nm² at 3.01–3.41 Å, Lu–Y 5.3 per nm² at 3.30–3.52 Å", "structure": {"cell_A": [[8.927, 6.312, 0.0], [-8.927, 6.312, 0.0], [0.0, 0.0, 46.08]], "symbols": "Y Ni Sb Y Ni Sb Y Ni Sb Y Ni Sb Y Ni Sb Y Ni Sb Y Ni Sb Y Ni Sb Y Ni Sb Y Ni Sb Y Ni Sb Y Ni Sb Y Ni Sb Y Ni Sb Y Ni Sb Y Ni Sb Y Ni Sb Y Ni Sb Y Ni Sb Y Ni Sb Y Ni Sb Y Ni Sb Y Ni Sb Y Ni Sb Y Ni Sb Y Ni Sb Y Ni Sb Y Ni Sb Y Ni Sb Y Ni Sb Y Ni Sb Y Ni Sb Y Ni Sb Y Ni Sb Y Ni Sb Y Ni Sb Y Ni Sb Y Ni Sb Y Ni Sb Y Ni Sb Lu Lu Lu Lu Lu Lu Lu Lu Lu Lu Lu Lu Lu Lu Lu Lu Lu Lu Lu Lu Lu Lu Lu Lu Lu Lu Lu Lu Lu Lu Lu Lu Lu Lu Lu Lu Lu Lu Lu Lu Lu Lu Lu Lu Lu Lu Lu Lu Lu Lu", "substrate_atoms": 120, "positions_from_the_learned_potential_A": [[-2.23, 9.51, 6.61], [-4.47, 7.82, 6.8], [-2.23, 6.38, 6.55], [-4.46, 6.31, 8.86], [-2.23, 11.02, 8.85], [4.46, 3.17, 8.83], [-2.23, 9.47, 11.08], [-4.46, 7.89, 11.08], [-2.23, 6.31, 11.08], [-4.46, 6.31, 13.31], [6.69, 4.73, 13.31], [4.46, 3.16, 13.31], [-2.23, 9.47, 15.55], [-4.46, 7.89, 15.55], [-2.23, 6.31, 15.55], [-4.46, 6.31, 17.78], [6.69, 4.73, 17.78], [4.46, 3.16, 17.78], [-2.23, 9.47, 20.01], [-4.46, 7.89, 20.01], [-2.23, 6.31, 20.01], [-4.44, 6.31, 22.21], [-2.23, 11.04, 22.23], [4.45, 3.16, 22.25], [-2.25, 9.48, 24.45], [-4.48, 7.89, 24.44], [-2.26, 6.3, 24.51], [-4.69, 6.1, 26.64], [6.65, 4.78, 26.89], [-4.44, 9.36, 26.71], [2.23, 3.2, 6.61], [-0.0, 1.51, 6.8], [-6.69, 6.38, 6.55], [0.0, 12.62, 8.86], [2.23, 4.71, 8.85], [-0.0, 3.17, 8.83], [2.23, 3.16, 11.08], [0.0, 1.58, 11.08], [-6.69, 6.31, 11.08], [0.0, 0.0, 13.31], [2.23, 4.73, 13.31], [0.0, 3.16, 13.31], [2.23, 3.16, 15.55], [0.0, 1.58, 15.55], [-6.69, 6.31, 15.55], [0.0, 0.0, 17.78], [2.23, 4.73, 17.78], [0.0, 3.16, 17.78], [2.23, 3.16, 20.01], [0.0, 1.58, 20.01], [-6.69, 6.31, 20.01], [8.91, 6.31, 22.21], [2.23, 4.74, 22.23], [0.02, 3.16, 22.25], [2.23, 3.24, 24.54], [0.02, 1.57, 24.44], [-6.69, 6.4, 24.32], [0.24, 12.41, 26.64], [2.23, 4.4, 27.37], [-0.02, 3.05, 26.71], [2.23, 9.51, 6.61], [-0.0, 7.82, 6.8], [2.23, 6.38, 6.55], [0.0, 6.31, 8.86], [2.23, 11.02, 8.85], [-0.0, 9.48, 8.83], [2.23, 9.47, 11.08], [0.0, 7.89, 11.08], [2.23, 6.31, 11.08], [0.0, 6.31, 13.31], [-6.69, 4.73, 13.31], [0.0, 9.47, 13.31], [2.23, 9.47, 15.55], [-0.0, 7.89, 15.55], [2.23, 6.31, 15.55], [0.0, 6.31, 17.78], [-6.69, 4.73, 17.78], [0.0, 9.47, 17.78], [2.23, 9.47, 20.01], [-0.0, 7.89, 20.01], [2.23, 6.31, 20.01], [-0.03, 6.31, 22.22], [2.23, 11.03, 22.22], [0.01, 9.48, 22.25], [2.23, 9.56, 24.59], [-0.01, 7.91, 24.41], [2.23, 6.4, 24.35], [0.1, 6.22, 26.59], [2.23, 9.63, 27.47], [-0.2, 9.33, 26.74], [-2.23, 3.2, 6.61], [4.46, 7.82, 6.8], [6.7, 6.38, 6.55], [4.46, 6.31, 8.86], [-2.23, 4.71, 8.85], [-4.47, 3.17, 8.83], [-2.23, 3.16, 11.08], [4.46, 7.89, 11.08], [6.69, 6.31, 11.08], [4.46, 6.31, 13.31], [-2.23, 4.73, 13.31], [-4.46, 3.16, 13.31], [-2.23, 3.16, 15.55], [4.46, 7.89, 15.55], [6.69, 6.31, 15.55], [4.46, 6.31, 17.78], [-2.23, 4.73, 17.78], [-4.46, 3.16, 17.78], [-2.23, 3.16, 20.01], [4.46, 7.89, 20.01], [6.69, 6.31, 20.01], [4.49, 6.31, 22.22], [-2.23, 4.73, 22.23], [-4.48, 3.17, 22.25], [-2.21, 3.17, 24.45], [4.47, 7.91, 24.41], [6.73, 6.3, 24.51], [4.36, 6.23, 26.59], [-2.18, 4.77, 26.89], [-4.26, 3.02, 26.74], [5.82, 5.37, 39.53], [-3.11, 2.49, 39.06], [7.6, 6.81, 37.11], [-1.33, 3.92, 36.6], [5.81, 8.23, 34.53], [-1.33, 11.65, 34.06], [-1.37, 3.27, 31.93], [5.79, 6.71, 31.58], [-1.37, 11.03, 29.44], [-1.85, 1.66, 28.72], [0.46, 11.68, 39.53], [0.46, 2.49, 39.06], [-6.68, 6.81, 37.11], [2.24, 3.92, 36.6], [0.46, 1.92, 34.53], [-6.69, 5.34, 34.06], [2.24, 3.27, 32.0], [0.39, 0.51, 31.36], [-6.68, 4.87, 29.46], [2.24, 1.98, 28.78], [-4.89, 5.37, 39.53], [-4.9, 8.8, 39.06], [-3.11, 6.81, 37.11], [-3.11, 10.23, 36.6], [-4.9, 8.23, 34.53], [-3.12, 5.34, 34.06], [-3.08, 9.58, 31.93], [-4.84, 6.83, 31.36], [-3.08, 4.71, 29.44], [-2.61, 7.97, 28.73], [2.25, 5.37, 39.53], [2.25, 8.8, 39.06], [4.03, 6.81, 37.11], [-4.9, 3.92, 36.6], [2.24, 8.23, 34.53], [4.02, 5.34, 34.06], [4.0, 9.7, 32.09], [2.24, 6.64, 31.72], [4.07, 4.69, 29.47], [3.81, 8.17, 29.37], [-1.32, 5.37, 39.53], [-1.33, 8.8, 39.06], [0.46, 6.81, 37.11], [0.46, 10.23, 36.6], [-1.33, 8.23, 34.53], [0.45, 5.34, 34.06], [0.47, 9.71, 32.09], [-1.31, 6.71, 31.58], [0.42, 4.69, 29.48], [0.67, 8.17, 29.36]], "relaxed_positions_A": [[-2.23, 9.51, 6.61], [-4.47, 7.82, 6.8], [-2.23, 6.38, 6.55], [-4.46, 6.31, 8.86], [-2.23, 11.02, 8.85], [4.46, 3.17, 8.83], [-2.23, 9.47, 11.08], [-4.46, 7.89, 11.08], [-2.23, 6.31, 11.08], [-4.46, 6.31, 13.31], [6.69, 4.73, 13.31], [4.46, 3.16, 13.31], [-2.23, 9.47, 15.55], [-4.46, 7.89, 15.55], [-2.23, 6.31, 15.55], [-4.46, 6.31, 17.78], [6.69, 4.73, 17.78], [4.46, 3.16, 17.78], [-2.23, 9.47, 20.01], [-4.46, 7.89, 20.01], [-2.23, 6.31, 20.01], [-4.44, 6.32, 22.22], [-2.23, 11.04, 22.24], [4.45, 3.17, 22.24], [-2.26, 9.49, 24.45], [-4.47, 7.89, 24.44], [-2.25, 6.31, 24.5], [-4.69, 6.09, 26.61], [6.67, 4.73, 26.87], [-4.44, 9.33, 26.73], [2.23, 3.2, 6.61], [-0.0, 1.51, 6.8], [-6.69, 6.38, 6.55], [0.0, 12.62, 8.86], [2.23, 4.71, 8.85], [-0.0, 3.17, 8.83], [2.23, 3.16, 11.08], [0.0, 1.58, 11.08], [-6.69, 6.31, 11.08], [0.0, 0.0, 13.31], [2.23, 4.73, 13.31], [0.0, 3.16, 13.31], [2.23, 3.16, 15.55], [0.0, 1.58, 15.55], [-6.69, 6.31, 15.55], [0.0, 0.0, 17.78], [2.23, 4.73, 17.78], [0.0, 3.16, 17.78], [2.23, 3.16, 20.01], [0.0, 1.58, 20.01], [-6.69, 6.31, 20.01], [8.9, 6.32, 22.22], [2.23, 4.75, 22.24], [0.02, 3.17, 22.24], [2.23, 3.25, 24.56], [0.0, 1.57, 24.44], [-6.69, 6.41, 24.3], [0.23, 12.4, 26.61], [2.23, 4.35, 27.38], [-0.03, 3.02, 26.73], [2.23, 9.51, 6.61], [-0.0, 7.82, 6.8], [2.23, 6.38, 6.55], [0.0, 6.31, 8.86], [2.23, 11.02, 8.85], [-0.0, 9.48, 8.83], [2.23, 9.47, 11.08], [0.0, 7.89, 11.08], [2.23, 6.31, 11.08], [0.0, 6.31, 13.31], [-6.69, 4.73, 13.31], [0.0, 9.47, 13.31], [2.23, 9.47, 15.55], [0.0, 7.89, 15.55], [2.23, 6.31, 15.55], [0.0, 6.31, 17.78], [-6.69, 4.73, 17.78], [0.0, 9.47, 17.78], [2.23, 9.47, 20.01], [0.0, 7.89, 20.01], [2.23, 6.31, 20.01], [-0.02, 6.33, 22.23], [2.23, 11.04, 22.22], [0.02, 9.49, 22.26], [2.23, 9.57, 24.62], [-0.01, 7.9, 24.45], [2.23, 6.42, 24.37], [0.08, 6.2, 26.62], [2.23, 9.61, 27.53], [-0.21, 9.31, 26.78], [-2.23, 3.2, 6.61], [4.46, 7.82, 6.8], [6.7, 6.38, 6.55], [4.46, 6.31, 8.86], [-2.23, 4.71, 8.85], [-4.47, 3.17, 8.83], [-2.23, 3.16, 11.08], [4.46, 7.89, 11.08], [6.69, 6.31, 11.08], [4.46, 6.31, 13.31], [-2.23, 4.73, 13.31], [-4.46, 3.16, 13.31], [-2.23, 3.16, 15.55], [4.46, 7.89, 15.55], [6.69, 6.31, 15.55], [4.46, 6.31, 17.78], [-2.23, 4.73, 17.78], [-4.46, 3.16, 17.78], [-2.23, 3.16, 20.01], [4.46, 7.89, 20.01], [6.69, 6.31, 20.01], [4.49, 6.33, 22.23], [-2.23, 4.73, 22.24], [-4.48, 3.17, 22.26], [-2.2, 3.18, 24.45], [4.48, 7.9, 24.45], [6.72, 6.31, 24.5], [4.38, 6.2, 26.62], [-2.2, 4.73, 26.86], [-4.26, 3.0, 26.78], [5.82, 5.24, 39.7], [-3.11, 2.35, 39.23], [7.6, 6.68, 37.28], [-1.33, 3.78, 36.77], [5.81, 8.1, 34.7], [-1.34, 11.51, 34.23], [-1.38, 3.19, 31.99], [5.77, 6.62, 31.68], [-1.41, 11.04, 29.42], [-1.83, 1.66, 28.77], [0.46, 11.55, 39.7], [0.46, 2.35, 39.23], [-6.68, 6.68, 37.28], [2.24, 3.78, 36.77], [0.46, 1.78, 34.7], [-6.69, 5.2, 34.23], [2.24, 3.19, 32.07], [0.4, 0.38, 31.49], [-6.69, 4.86, 29.44], [2.23, 1.93, 28.81], [-4.89, 5.24, 39.7], [-4.9, 8.66, 39.23], [-3.11, 6.68, 37.28], [-3.12, 10.09, 36.77], [-4.9, 8.1, 34.7], [-3.12, 5.2, 34.23], [-3.08, 9.5, 31.99], [-4.85, 6.7, 31.49], [-3.04, 4.73, 29.42], [-2.63, 7.97, 28.77], [2.25, 5.24, 39.7], [2.24, 8.66, 39.23], [4.03, 6.68, 37.28], [-4.9, 3.78, 36.77], [2.24, 8.1, 34.7], [4.02, 5.2, 34.23], [4.0, 9.65, 32.16], [2.24, 6.58, 31.83], [4.03, 4.65, 29.51], [3.79, 8.16, 29.42], [-1.32, 5.24, 39.7], [-1.33, 8.66, 39.23], [0.46, 6.68, 37.28], [0.46, 10.09, 36.77], [-1.33, 8.1, 34.7], [0.45, 5.2, 34.23], [0.47, 9.65, 32.16], [-1.3, 6.62, 31.68], [0.45, 4.65, 29.51], [0.68, 8.16, 29.41]], "largest_force_eV_per_A": 0.025}, "notes_on_the_results": {"known_limit": "The crystals have begun to react or mix, which the values include, where atoms have lost at least half of their shortest bonds to their own crystal and are bonded to the other: 1 Ni of YNiSb (from Y to Lu). Against measurements of liquid metals on crystals with a gap, this method's works of separation did worse than predicting no change. They are those of ideal, clean faces, and can be many times the measured ones, above all on diamond, SiC and nitrides. Where our DFT code holds a lanthanide's 4f shell in the core, it uses pslibrary's PAW files with an added f projector. That projector was set by agreement with VASP, so a repeat in VASP isn't wholly independent. Our DFT code often warns that a k-mesh, which is shifted off Γ, lacks the crystal's symmetry. For 107 bulk crystals with that warning, the HSE06 gaps were within 0.1 eV of VASP's. Its effect on the slabs is untested.", "warnings": ["The joined cell has rearranged, moving an atom of Ni in YNiSb by 1.7 Å, and another search could end elsewhere."]}, "run_times": ["structure search with the learned potential PET-MAD and D3 (170 atoms): 174 s on 16 vCPUs (Intel Xeon).", "r²SCAN+rVV10 potentials and edges of a bulk crystal in our DFT code (3 atoms): 7 s on 16 vCPUs (Intel Xeon).", "HSE06 band edges of a bulk crystal in our DFT code (3 atoms): 7 s on 16 vCPUs (AMD EPYC).", "r²SCAN+rVV10 relaxation of a slab in our DFT code, 2 runs (50 to 170 atoms): 200 to 13,536 s each on 16 vCPUs (AMD EPYC, Intel Xeon).", "r²SCAN+rVV10 single point of a slab in our DFT code (170 atoms): 2,868 s on 60 vCPUs (AMD EPYC).", "r²SCAN+rVV10 relaxation of a slab in our DFT code (120 atoms): 579 s on 16 vCPUs (Intel Xeon).", "r²SCAN+rVV10 single point of a slab in our DFT code (120 atoms): 128 s on 16 vCPUs (AMD EPYC).", "r²SCAN+rVV10 single point of a slab in our DFT code (50 atoms): 186 s on 16 vCPUs (AMD EPYC)."]}